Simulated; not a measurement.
{"material": "Im-3m Mo(110) on P4mm BaTiO₃(100)", "family": "metals on semiconductors and insulators", "design": {"substrate": "BaTiO3", "film": "Mo", "fit": 1}, "method": "One abrupt interface between two stoichiometric slabs in vacuum, at 0 K, with the film strained to the substrate. Indices are on the axes of each space group's standard setting. Each crystal was relaxed beforehand in r²SCAN+rVV10 in VASP. The learned potential PET-MAD ranked its faces and endings, and with D3 chose the arrangement, and but for magnetic metals and some other magnets set the film's thinning and inner displacements and each slab's far face, which DFT holds as they are. r²SCAN+rVV10 in our DFT code (PAW, 480 eV, dipole correction) relaxed up to 6 Å on each side of the interface, and the same atoms of each slab alone, for up to three pairs of endings. The values are those of the pair with the highest work of separation less the cost of its two cuts, which is the potential's less what the bare slabs gain in DFT. Band edges are those of the unstrained bulk crystals in HSE06, plus any spin–orbit shift from r²SCAN in VASP, lined up by the atoms' potentials in each slab's middle, and followed to the interface along any field there.", "check_against_measurements": {"summary": "The barriers were compared with published measurements on 249 pairs, whatever face was measured and with a pair's two barriers related by its measured gap, and were 0.45 eV off for electrons and 0.53 for holes (root mean square), with the largest misses on wide gaps. Their differences between two substrates under one metal beat predicting none, though for electrons only narrowly without the gaps of over 5 eV, but those between two metals on one substrate didn't: they were 0.44 eV off against 0.38, though 70% of those measured at 0.2 eV or more had the right sign. The works were compared with those of 62 pairs, mostly from liquid drops on ceramics or glass and then raised by 28% (the median by which the solid metals' calculated surface energies exceed their liquids' measured surface tensions), and were 0.76 J/m² too high on average, most of all on nitrides, SiC and diamond, and their differences were worse than predicting none (1.04 against 0.54 J/m²). The dipole is unchecked. Where two metals' barriers were calculated to differ by 0.65 eV or more, the measured difference was typically a third of that, so a ranking of metals is the calculation's, and may not hold in real contacts. The 25 electron barriers that were calculated at 0.6 eV or less, with 1.5 eV or more for holes, were 0.5 eV too low on average. About a fifth of the library was added after this comparison: most of its magnets, ordered alloys and semimetals, every crystal of over 24 atoms, and those with Pr, Nd or a noble gas. Eleven electron barriers with those metals, seven of them Cr's, were then 0.77 eV off, or 0.43 without Cr on BN, which was 2.2 eV too low. Three more were stopped unfinished.", "properties": {"electron barrier": {"bar": "missed, with an error in a change of substrate of 0.63 eV, against a bar of 0.40 and 1.31 for predicting no change", "least_change_taken_as_resolved": "0.65 eV"}, "hole barrier": {"bar": "missed, with an error in a change of substrate of 0.80 eV, against a bar of 0.40 and 1.71 for predicting no change", "least_change_taken_as_resolved": "0.8 eV"}}, "failed": {"a barrier's change between two metals on one substrate": "an error of 0.44 eV, against a bar of 0.40 and 0.38 for predicting no change", "work of separation": "an error in a change of 1.04 J/m², against a bar of 0.45 and 0.54 for predicting no change"}}, "warnings": ["Nothing tests how far the two crystals would react in time, or whether this interface could be grown. Other faces, endings or oxygen contents can give very different values."], "caution": "Some of these results are doubtful; see the notes after them.", "substrate": {"formula": "BaTiO3", "space_group": "P4mm", "lattice_lengths_A": [3.976, 3.976, 4.038], "face": "(100)", "cells_in_the_ending": 1, "outer_planes_before_relaxing": "TiO₂, BaO at 2.0 Å", "on_the_relaxed_bare_face": "each element's outermost atom lies at a depth of 0.0 Å for O, 0.1 Å for Ti and 1.9 Å for Ba", "hse06_gap_eV": 3.28, "r2scan_rvv10_gap_without_spin_orbit_coupling_eV": 2.21, "spin_orbit_coupling_included": true, "bare_ionisation_energy_eV": 7.45, "bare_electron_affinity_eV": 4.16}, "film": {"formula": "Mo", "space_group": "Im-3m", "lattice_lengths_A": [3.149, 3.149, 3.149], "face": "(110)", "cells_in_the_ending": 1, "outer_planes_before_relaxing": "Mo, Mo at 2.2 Å", "note": "The lattice lengths are the unstrained crystal's, and the bare levels the strained film's.", "bare_work_function_eV": 4.67}, "fit": "9 cells of Mo(110) on 4 of BaTiO₃(100), with [1-12] along [010], in 64.2 Å² and 154 atoms; the film is strained by +3.1% and −1.3% in the plane and −0.7% along its normal", "values": {"electron_barrier_eV": 0.2, "hole_barrier_eV": 3.08, "work_of_separation_J_per_m2": 2.27, "shortest_distance_across_A": 2.16, "interface_dipole_eV": 0.31}, "standard_errors": {"electron_barrier_eV": 0.2, "hole_barrier_eV": 0.2, "interface_dipole_eV": 0.2}, "definitions": {"electron_barrier_eV": "The substrate's conduction edge less the Fermi level.", "hole_barrier_eV": "The Fermi level less the substrate's valence edge.", "work_of_separation_J_per_m2": "The energy to part the interface into two relaxed slabs, with the film still strained.", "shortest_distance_across_A": "The shortest distance between an atom of the substrate and one of the film.", "interface_dipole_eV": "How far joining raises the film's levels against the substrate's, from where a common vacuum level puts them.", "standard_errors": "Rough allowances for tied endings, a field in a slab, charge in r²SCAN's bands or a semimetal's gap on the k-mesh. They aren't statistical, and leave out the method's own error."}, "search": ["the learned potential PET-MAD, with D3's dispersion, relaxed 32 placings of 2 pairs of endings, and has a work of separation of 2.41 J/m² for this one", "BaTiO₃ ends, before relaxing and in one cell of its face, in TiO₂, BaO at 2.0 Å"], "other_endings": [], "bonding": "shortest distance across 2.16 Å (Mo–O, the film's atom first); contacts within 1.17 times their covalent radii and 0.7 Å of both atoms' shortest: Mo–O 18.7 per nm² at 2.16–2.42 Å, Mo–Ti 9.3 per nm² at 2.49–2.83 Å", "structure": {"cell_A": [[7.952, 0.0, 0.0], [0.0, 8.076, 0.0], [0.0, 0.0, 44.8]], "symbols": "Ba O Ti O O Ba O Ti O O Ba O Ti O O Ba O Ti O O Ba O Ti O O Ba O Ti O O Ba O Ti O O Ba O Ti O O Ba O Ti O O Ba O Ti O O Ba O Ti O O Ba O Ti O O Ba O Ti O O Ba O Ti O O Ba O Ti O O Ba O Ti O O Ba O Ti O O Ba O Ti O O Ba O Ti O O Ba O Ti O O Mo Mo Mo Mo Mo Mo Mo Mo Mo Mo Mo Mo Mo Mo Mo Mo Mo Mo Mo Mo Mo Mo Mo Mo Mo Mo Mo Mo Mo Mo Mo Mo Mo Mo Mo Mo Mo Mo Mo Mo Mo Mo Mo Mo Mo Mo Mo Mo Mo Mo Mo Mo Mo Mo", "substrate_atoms": 100, "positions_from_the_learned_potential_A": [[0.01, 0.02, 6.99], [1.98, 1.97, 6.95], [2.0, 2.07, 8.84], [1.99, 3.97, 8.85], [7.94, 1.98, 8.86], [0.0, 0.01, 10.9], [1.99, 1.97, 10.89], [1.99, 2.09, 12.86], [1.99, 3.95, 12.86], [0.0, 1.97, 12.86], [0.0, 0.01, 14.85], [1.99, 1.97, 14.85], [1.99, 2.09, 16.83], [1.99, 3.95, 16.83], [0.0, 1.97, 16.83], [0.0, 0.01, 18.82], [1.99, 1.97, 18.82], [1.96, 2.1, 20.78], [1.98, 3.96, 20.83], [0.01, 1.98, 20.81], [7.95, 8.07, 22.66], [1.94, 2.01, 22.82], [1.96, 1.75, 24.8], [2.44, 4.17, 25.16], [0.1, 2.41, 25.19], [0.01, 4.06, 6.99], [1.98, 6.01, 6.95], [2.0, 6.11, 8.84], [1.99, 8.01, 8.85], [7.94, 6.02, 8.86], [0.0, 4.05, 10.9], [1.99, 6.01, 10.89], [1.99, 6.13, 12.86], [1.99, 7.99, 12.86], [0.0, 6.01, 12.86], [0.0, 4.05, 14.85], [1.99, 6.01, 14.85], [1.99, 6.13, 16.83], [1.99, 7.99, 16.83], [0.0, 6.01, 16.83], [0.0, 4.05, 18.82], [1.99, 6.01, 18.82], [1.95, 6.08, 20.76], [2.01, 7.98, 20.82], [0.02, 6.01, 20.81], [7.95, 4.03, 22.89], [1.97, 5.98, 22.82], [2.15, 6.1, 24.76], [1.59, 7.97, 24.82], [7.87, 5.63, 25.2], [3.99, 0.02, 6.99], [5.96, 1.97, 6.95], [5.98, 2.07, 8.84], [5.96, 3.97, 8.85], [3.97, 1.98, 8.86], [3.98, 0.01, 10.9], [5.96, 1.97, 10.89], [5.96, 2.09, 12.86], [5.96, 3.95, 12.86], [3.98, 1.97, 12.86], [3.98, 0.01, 14.85], [5.96, 1.97, 14.85], [5.96, 2.09, 16.83], [5.96, 3.95, 16.83], [3.98, 1.97, 16.83], [3.98, 0.01, 18.82], [5.96, 1.97, 18.82], [5.96, 2.1, 20.77], [5.99, 3.97, 20.82], [3.99, 2.01, 20.84], [3.97, 8.07, 22.64], [6.0, 2.02, 22.81], [5.81, 1.94, 24.76], [5.52, 3.86, 25.16], [3.92, 1.61, 24.8], [3.99, 4.06, 6.99], [5.96, 6.01, 6.95], [5.98, 6.11, 8.84], [5.96, 8.01, 8.85], [3.97, 6.02, 8.86], [3.98, 4.05, 10.9], [5.96, 6.01, 10.89], [5.96, 6.13, 12.86], [5.96, 7.99, 12.86], [3.98, 6.01, 12.86], [3.98, 4.05, 14.85], [5.96, 6.01, 14.85], [5.96, 6.13, 16.83], [5.96, 7.99, 16.83], [3.98, 6.01, 16.83], [3.98, 4.05, 18.82], [5.96, 6.01, 18.82], [5.94, 6.09, 20.77], [5.96, 7.98, 20.82], [4.0, 5.98, 20.84], [3.98, 4.03, 22.81], [6.03, 5.99, 22.83], [5.99, 6.28, 24.8], [6.37, 0.06, 24.82], [4.04, 6.43, 24.81], [2.65, 0.43, 37.85], [1.33, 7.61, 35.75], [2.65, 0.43, 33.54], [1.35, 7.61, 31.36], [2.66, 0.44, 29.12], [1.41, 7.73, 26.99], [2.65, 3.12, 37.85], [1.33, 2.23, 35.75], [2.65, 3.12, 33.54], [1.33, 2.23, 31.34], [2.67, 3.14, 29.11], [1.14, 2.22, 27.16], [5.31, 2.23, 37.85], [3.98, 1.33, 35.75], [5.3, 2.23, 33.54], [3.98, 1.33, 31.34], [5.31, 2.24, 29.08], [3.97, 1.35, 26.94], [0.0, 1.33, 37.85], [6.63, 0.43, 35.75], [0.0, 1.33, 33.54], [6.61, 0.43, 31.36], [7.91, 1.31, 29.17], [6.55, 0.32, 26.98], [2.65, 5.82, 37.85], [1.33, 4.92, 35.75], [2.65, 5.82, 33.54], [1.33, 4.91, 31.34], [2.65, 5.81, 29.08], [1.33, 4.93, 26.91], [5.31, 4.92, 37.85], [3.98, 4.02, 35.75], [5.3, 4.92, 33.54], [3.98, 4.02, 31.32], [5.29, 4.91, 29.11], [3.98, 4.03, 26.79], [0.0, 4.02, 37.85], [6.63, 3.12, 35.75], [0.0, 4.02, 33.54], [6.62, 3.13, 31.34], [0.0, 4.02, 29.18], [6.63, 3.11, 26.92], [5.31, 7.61, 37.85], [3.98, 6.71, 35.75], [5.3, 7.61, 33.54], [3.97, 6.71, 31.34], [5.29, 7.61, 29.12], [3.99, 6.69, 26.95], [0.0, 6.71, 37.85], [6.63, 5.82, 35.75], [0.0, 6.71, 33.54], [6.62, 5.82, 31.34], [0.05, 6.73, 29.17], [6.81, 5.83, 27.16]], "relaxed_positions_A": [[0.01, 0.02, 6.99], [1.98, 1.97, 6.95], [2.0, 2.07, 8.84], [1.99, 3.97, 8.85], [7.94, 1.98, 8.86], [0.0, 0.01, 10.9], [1.99, 1.97, 10.89], [1.99, 2.09, 12.86], [1.99, 3.95, 12.86], [0.0, 1.97, 12.86], [0.0, 0.01, 14.85], [1.99, 1.97, 14.85], [1.99, 2.09, 16.83], [1.99, 3.95, 16.83], [0.0, 1.97, 16.83], [0.0, 0.01, 18.82], [1.99, 1.97, 18.82], [1.95, 2.09, 20.82], [1.99, 3.96, 20.82], [0.01, 1.98, 20.81], [7.95, 8.07, 22.73], [1.95, 2.0, 22.81], [2.0, 1.85, 24.83], [2.37, 4.1, 25.09], [0.03, 2.36, 25.11], [0.01, 4.06, 6.99], [1.98, 6.01, 6.95], [2.0, 6.11, 8.84], [1.99, 8.01, 8.85], [7.94, 6.02, 8.86], [0.0, 4.05, 10.9], [1.99, 6.01, 10.89], [1.99, 6.13, 12.86], [1.99, 7.99, 12.86], [0.0, 6.01, 12.86], [0.0, 4.05, 14.85], [1.99, 6.01, 14.85], [1.99, 6.13, 16.83], [1.99, 7.99, 16.83], [0.0, 6.01, 16.83], [0.0, 4.05, 18.82], [1.99, 6.01, 18.82], [1.95, 6.09, 20.8], [2.0, 7.99, 20.82], [0.03, 6.01, 20.81], [7.95, 4.03, 22.89], [1.97, 5.98, 22.8], [2.08, 6.06, 24.75], [1.66, 7.99, 24.81], [7.92, 5.67, 25.12], [3.99, 0.02, 6.99], [5.96, 1.97, 6.95], [5.98, 2.07, 8.84], [5.96, 3.97, 8.85], [3.97, 1.98, 8.86], [3.98, 0.01, 10.9], [5.96, 1.97, 10.89], [5.96, 2.09, 12.86], [5.96, 3.95, 12.86], [3.98, 1.97, 12.86], [3.98, 0.01, 14.85], [5.96, 1.97, 14.85], [5.96, 2.09, 16.83], [5.96, 3.95, 16.83], [3.98, 1.97, 16.83], [3.98, 0.01, 18.82], [5.96, 1.97, 18.82], [5.94, 2.1, 20.8], [5.98, 3.97, 20.82], [4.0, 2.0, 20.83], [3.97, 8.07, 22.71], [6.0, 2.03, 22.8], [5.88, 1.97, 24.75], [5.58, 3.93, 25.1], [3.95, 1.65, 24.81], [3.99, 4.06, 6.99], [5.96, 6.01, 6.95], [5.98, 6.11, 8.84], [5.96, 8.01, 8.85], [3.97, 6.02, 8.86], [3.98, 4.05, 10.9], [5.96, 6.01, 10.89], [5.96, 6.13, 12.86], [5.96, 7.99, 12.86], [3.98, 6.01, 12.86], [3.98, 4.05, 14.85], [5.96, 6.01, 14.85], [5.96, 6.13, 16.83], [5.96, 7.99, 16.83], [3.98, 6.01, 16.83], [3.98, 4.05, 18.82], [5.96, 6.01, 18.82], [5.94, 6.1, 20.82], [5.96, 7.99, 20.82], [4.0, 5.99, 20.84], [3.97, 4.03, 22.82], [6.02, 6.0, 22.82], [5.95, 6.19, 24.82], [6.29, 0.05, 24.81], [4.01, 6.38, 24.8], [2.66, 0.43, 37.87], [1.33, 7.61, 35.77], [2.65, 0.43, 33.56], [1.34, 7.6, 31.36], [2.65, 0.44, 29.15], [1.41, 7.72, 26.95], [2.66, 3.12, 37.87], [1.33, 2.22, 35.77], [2.65, 3.12, 33.56], [1.34, 2.22, 31.36], [2.67, 3.14, 29.12], [1.13, 2.19, 27.14], [5.31, 2.22, 37.87], [3.98, 1.33, 35.77], [5.3, 2.22, 33.56], [3.98, 1.32, 31.35], [5.3, 2.22, 29.11], [3.98, 1.33, 26.94], [0.0, 1.33, 37.87], [6.63, 0.43, 35.77], [0.0, 1.33, 33.56], [6.62, 0.43, 31.36], [7.9, 1.32, 29.19], [6.55, 0.31, 26.95], [2.66, 5.81, 37.87], [1.33, 4.92, 35.77], [2.65, 5.81, 33.56], [1.33, 4.91, 31.35], [2.66, 5.81, 29.11], [1.35, 4.9, 26.94], [5.31, 4.92, 37.87], [3.98, 4.02, 35.77], [5.3, 4.92, 33.56], [3.98, 4.02, 31.34], [5.28, 4.89, 29.12], [4.0, 4.03, 26.85], [0.0, 4.02, 37.87], [6.63, 3.12, 35.77], [0.0, 4.02, 33.56], [6.62, 3.13, 31.35], [0.0, 4.02, 29.19], [6.62, 3.13, 26.95], [5.31, 7.61, 37.87], [3.98, 6.71, 35.77], [5.3, 7.61, 33.56], [3.98, 6.71, 31.35], [5.31, 7.6, 29.15], [3.97, 6.71, 26.94], [0.0, 6.71, 37.87], [6.63, 5.81, 35.77], [0.0, 6.71, 33.56], [6.62, 5.82, 31.36], [0.05, 6.72, 29.19], [6.84, 5.85, 27.13]], "largest_force_eV_per_A": 0.057}, "notes_on_the_results": {"known_limit": "Against measurements of liquid metals on crystals with a gap, this method's works of separation did worse than predicting no change. They are those of ideal, clean faces, and can be many times the measured ones, above all on diamond, SiC and nitrides. ", "warnings": ["The Fermi level has reached r²SCAN's own conduction band, whose carriers hold it back, so the barriers are less sure. The edges are read just behind the relaxed atoms."]}, "run_times": ["structure search with the learned potential PET-MAD and D3 (154 atoms): 321 s on 16 vCPUs (AMD EPYC).", "r²SCAN+rVV10 potentials and edges of a bulk crystal in our DFT code (5 atoms): 7 s on 16 vCPUs (Intel Xeon).", "HSE06 band edges of a bulk crystal in our DFT code (5 atoms): 14 s on 16 vCPUs (Intel Xeon).", "r²SCAN+rVV10 relaxation of a slab in our DFT code, 3 runs (54 to 154 atoms): 31 to 298 s each on 16 vCPUs (AMD EPYC).", "r²SCAN+rVV10 single point of a slab in our DFT code, 3 runs (54 to 154 atoms): 27 to 262 s each on 16 vCPUs (AMD EPYC, Intel Xeon)."]}